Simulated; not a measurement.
{"series": "Adsorption of HCOOH on bare oxides", "what_changes": "the oxide", "about": "These values are gathered from the members' own records, and the series may have further members that aren't given here. A pair of members is compared in the methods that have both. The methods disagree on it if two put it in opposite orders, each by more than any stated margin, and it's otherwise too close to tell if one is within that margin. Signs are counted likewise. A percentage is null where the mean size is within the margin. Agreement between methods doesn't show that they're right.", "quantities": [{"quantity": "adsorption energy, in eV", "methods_and_checks": ["Plane-wave PAW DFT, with one adsorbate in a periodic slab's cell. A learned potential proposed the poses, r²SCAN+rVV10 relaxed the best, and the other functionals took its lowest structure, which they relaxed again on metals and left as it was elsewhere, so another form may be lower in them. Each value is for the lowest structure found in which the adsorbate stays whole, counted from the clean slab and the free adsorbate, and is negative for binding. A member that reacted in every start, or in effect in its lowest structure, is missing. Reactions weren't searched for and no barrier was calculated, so a member with no remark on a lower product may be only metastable too. Members can also differ in their cell, as each one's coverage shows, and unlike surfaces in their slab's thickness and in how fully they're ended."], "members": [{"member": "bare MgO(100)", "note": "0.7 per nm²; O bonded to the surface's Mg at 2.03 Å; the search also met a lower product of a reaction, at -1.65 eV in r²SCAN+rVV10", "r²SCAN+rVV10": -0.63, "rev-vdW-DF2": -0.38, "RPBE-D3": -0.25, "HSE06-D3": -0.67, "ωB97M-V": -0.55}, {"member": "bare α-Al₂O₃(0001)", "note": "0.7 per nm²; O bonded to the surface's Al at 1.90 Å; the search also met a lower product of a reaction, at -2.42 eV in r²SCAN+rVV10", "r²SCAN+rVV10": -1.53, "rev-vdW-DF2": -1.35, "RPBE-D3": -1.24, "HSE06-D3": -1.53, "ωB97M-V": -1.53}, {"member": "bare α-quartz SiO₂(0001), closed by siloxane bridges", "note": "0.7 per nm²; no bond to the surface; its class is unchecked against measurements", "r²SCAN+rVV10": -0.36, "rev-vdW-DF2": -0.29, "RPBE-D3": -0.32, "HSE06-D3": -0.33, "ωB97M-V": -0.36}, {"member": "bare anatase TiO₂(101)", "note": "0.9 per nm²; O bonded to the surface's Ti at 2.12 Å, hydrogen-bonded", "r²SCAN+rVV10": -1.27, "rev-vdW-DF2": -1.09, "RPBE-D3": -0.9, "HSE06-D3": -1.22, "ωB97M-V": -1.2}, {"member": "bare Cu₂O(111)", "note": "0.8 per nm²; O bonded to the surface's Cu at 1.85 Å, hydrogen-bonded, with 1 O–H bond much stretched; counted from another form of the clean slab, 0.12 eV below its first in r²SCAN+rVV10; its own record has a doubt", "r²SCAN+rVV10": -1.56, "rev-vdW-DF2": -1.39, "RPBE-D3": -1.33, "HSE06-D3": -1.65, "ωB97M-V": -1.68}, {"member": "bare wurtzite ZnO(10-10)", "note": "0.7 per nm²; C bonded to the surface's O at 1.47 Å, hydrogen-bonded; the search also met a lower product of a reaction, at -2.40 eV in r²SCAN+rVV10", "r²SCAN+rVV10": -1.12, "rev-vdW-DF2": -0.86, "RPBE-D3": -0.79, "HSE06-D3": -1.04, "ωB97M-V": -1.14}, {"member": "bare β-Ga₂O₃(010)", "note": "0.7 per nm²; O bonded to the surface's Ga at 1.86 Å, hydrogen-bonded, with 2 Ga–O bonds of the slab opened; counted from a metastable form of the clean slab; the search also met a lower product of a reaction, at -3.35 eV in r²SCAN+rVV10", "r²SCAN+rVV10": -2.19, "rev-vdW-DF2": -1.87, "RPBE-D3": -1.57, "HSE06-D3": -2.19, "ωB97M-V": -2.2}, {"member": "bare bixbyite Y₂O₃(111)", "note": "0.5 per nm²; O bonded to the surface's Y at 2.27 Å; the search also met a lower product of a reaction, at -3.45 eV in r²SCAN+rVV10", "r²SCAN+rVV10": -1.64, "rev-vdW-DF2": -1.39, "RPBE-D3": -1.08, "HSE06-D3": -1.69, "ωB97M-V": -1.68}, {"member": "bare monoclinic ZrO₂(-111)", "note": "0.8 per nm²; O bonded to the surface's Zr at 2.09 Å; the search also met a lower product of a reaction, at -2.74 eV in r²SCAN+rVV10", "r²SCAN+rVV10": -1.54, "rev-vdW-DF2": -1.22, "RPBE-D3": -0.85, "HSE06-D3": -1.61, "ωB97M-V": -1.59}, {"member": "bare α-MoO₃(010)", "note": "0.8 per nm²; hydrogen-bonded", "r²SCAN+rVV10": -0.5, "rev-vdW-DF2": -0.35, "RPBE-D3": -0.28, "HSE06-D3": -0.37, "ωB97M-V": -0.46}, {"member": "bare bixbyite In₂O₃(111)", "note": "0.6 per nm²; C bonded to the surface's O at 1.35 Å, with 2 In–O bonds of the slab opened; the search also met a lower product of a reaction, at -2.74 eV in r²SCAN+rVV10", "r²SCAN+rVV10": -1.15, "rev-vdW-DF2": -0.82, "RPBE-D3": -0.53, "HSE06-D3": -1.17, "ωB97M-V": -1.21}, {"member": "bare rutile SnO₂(110)", "note": "0.8 per nm²; O bonded to the surface's Sn at 2.19 Å; the search also met a lower product of a reaction, at -3.09 eV in r²SCAN+rVV10", "r²SCAN+rVV10": -1.47, "rev-vdW-DF2": -1.2, "RPBE-D3": -0.99, "HSE06-D3": -1.42, "ωB97M-V": -1.53}, {"member": "bare hexagonal La₂O₃(0001)", "note": "0.8 per nm²; O bonded to the surface's La at 2.48 Å, with 1 La–O bond of the slab opened; the search also met a lower product of a reaction, at -1.95 eV in r²SCAN+rVV10", "r²SCAN+rVV10": -1.11, "rev-vdW-DF2": -0.81, "RPBE-D3": -0.37, "HSE06-D3": -1.13, "ωB97M-V": -1.11}, {"member": "bare monoclinic HfO₂(-111)", "note": "0.8 per nm²; O bonded to the surface's Hf at 2.11 Å; the search also met a lower product of a reaction, at -2.93 eV in r²SCAN+rVV10", "r²SCAN+rVV10": -1.74, "rev-vdW-DF2": -1.38, "RPBE-D3": -0.91, "HSE06-D3": -1.66, "ωB97M-V": -1.79}, {"member": "bare monoclinic WO₃(001)", "note": "0.9 per nm²; O bonded to the surface's W at 2.22 Å, hydrogen-bonded", "r²SCAN+rVV10": -1.28, "rev-vdW-DF2": -1.08, "RPBE-D3": -0.69, "HSE06-D3": -1.04, "ωB97M-V": -1.19}], "agreement": {"margin": 0.05, "all methods": {"on_each_member's_sign": {"agree": 15, "disagree": 0}, "on_each_pair's_order": {"agree": 79, "disagree": 14, "too_close_to_tell": 12}}, "rev-vdW-DF2 against r²SCAN+rVV10": {"on_each_member's_sign": {"agree": 15, "disagree": 0}, "on_each_pair's_order": {"agree": 91, "disagree": 0, "too_close_to_tell": 14}, "mean_difference": 0.241, "mean_absolute_difference_as_percent_of_the_mean_size": 18.9, "mean_absolute_difference_in_changes_between_members_as_percent_of_their_mean_size": 16.8}, "RPBE-D3 against r²SCAN+rVV10": {"on_each_member's_sign": {"agree": 15, "disagree": 0}, "on_each_pair's_order": {"agree": 84, "disagree": 9, "too_close_to_tell": 12}, "mean_difference": 0.466, "mean_absolute_difference_as_percent_of_the_mean_size": 36.6, "mean_absolute_difference_in_changes_between_members_as_percent_of_their_mean_size": 46.9}, "HSE06-D3 against r²SCAN+rVV10": {"on_each_member's_sign": {"agree": 15, "disagree": 0}, "on_each_pair's_order": {"agree": 89, "disagree": 2, "too_close_to_tell": 14}, "mean_difference": 0.0247, "mean_absolute_difference_as_percent_of_the_mean_size": 5.0, "mean_absolute_difference_in_changes_between_members_as_percent_of_their_mean_size": 17.1}, "ωB97M-V against r²SCAN+rVV10": {"on_each_member's_sign": {"agree": 15, "disagree": 0}, "on_each_pair's_order": {"agree": 93, "disagree": 0, "too_close_to_tell": 12}, "mean_difference": -0.00867, "mean_absolute_difference_as_percent_of_the_mean_size": 3.6, "mean_absolute_difference_in_changes_between_members_as_percent_of_their_mean_size": 12.2}}}]}